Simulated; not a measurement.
{"property": "hyperfine couplings of a paramagnetic defect, as ESR and ENDOR would see them", "host": "rutile SnO₂", "formula": "SnO2", "defect": "Cu on a site of Sn", "symbol": "Cu_Sn", "charge": 1, "spin_S": "2", "method": "HSE06 in the plane-wave PAW program VASP 6.6.1 (a patched build), in a supercell at a fixed spin. The starting structure and the spin came from an earlier search over sites, shapes and spins, in r²SCAN and HSE06 in our DFT code.", "no_result": "Its calculation didn't finish. So it has no couplings here, which says nothing of the real defect's.", "run_times": ["an HSE06 relaxation and hyperfine couplings in VASP, with no result as it passed its time limit: 60,004 s on 16 vCPUs (AMD EPYC)."]}